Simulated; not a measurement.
{"material": "R-3m Ba₃Nb₂O₈(0001) on Cmce Bi₂TeO₆(110)", "family": "junctions of semiconductors and insulators", "design": {"substrate": "Bi2TeO6", "film": "Ba3Nb2O8", "fit": 1}, "method": "One abrupt interface between two stoichiometric slabs in vacuum, at 0 K, with the film strained to the substrate. Indices are on the axes of each space group's standard setting. Each crystal was relaxed beforehand in r²SCAN+rVV10 in VASP. The learned potential PET-MAD ranked its faces and endings, and with D3 chose the arrangement, and but for magnetic metals and some other magnets set the film's thinning and inner displacements and each slab's far face, which DFT holds as they are. r²SCAN+rVV10 in our DFT code (PAW, 480 eV, dipole correction) relaxed up to 6 Å on each side of the interface, and the same atoms of each slab alone, for up to three pairs of endings. The values are those of the pair with the highest work of separation less the cost of its two cuts, which is the potential's less what the bare slabs gain in DFT. Band edges are those of the unstrained bulk crystals in HSE06, plus any spin–orbit shift from r²SCAN in VASP, lined up by the atoms' potentials in each slab's middle, and followed to the interface along any field there.", "check_against_measurements": {"summary": "The valence offsets were compared with published measurements on 103 pairs, whatever face was measured, and the conduction offsets on 40, many of them derived from measured gaps. They were 0.91 and 0.93 eV off (root mean square). Half of the valence offsets were within 0.38 eV, but 19 missed by over 1 eV, and the worst by 3.9 eV. Sorted afterwards, those with a face that is said to be made neutral by a partly filled plane, or with a warning of a field, did no better than predicting no change, and those with a gap of over 6 eV were about 1.2 eV off. The work and the dipole are unchecked. About a fifth of the library was added after this comparison: most of its magnets, ordered alloys and semimetals, every crystal of over 24 atoms, and those with Pr, Nd or a noble gas.", "properties": {"valence offset": {"bar": "missed, with a mean error in a change of 0.92 eV, against a bar of 0.35 and 1.76 for predicting no change", "least_change_taken_as_resolved": "0.95 eV"}, "conduction offset": {"bar": "missed, with a mean error in a change of 0.70 eV, against a bar of 0.35 and 1.42 for predicting no change", "least_change_taken_as_resolved": "0.95 eV"}}}, "known_limit": "Our DFT code often warns that a k-mesh, which is shifted off Γ, lacks the crystal's symmetry. For 107 bulk crystals with that warning, the HSE06 gaps were within 0.1 eV of VASP's. Its effect on the slabs is untested.", "warnings": ["Nothing tests how far the two crystals would react in time, or whether this interface could be grown. Other faces, endings or oxygen contents can give very different values."], "caution": "Some of these results are doubtful; see the notes after them.", "substrate": {"formula": "Bi2TeO6", "space_group": "Cmce", "lattice_lengths_A": [5.362, 16.491, 5.373], "face": "(110)", "cells_in_the_ending": 1, "outer_planes_before_relaxing": "BiO, O at 0.6 Å, TeO₂ at 1.1 Å, O at 1.7 Å (the cut goes through a plane of BiO₂, and leaves it partly filled, with BiO)", "on_the_relaxed_bare_face": "each element's outermost atom lies at a depth of 0.0 Å for O, 0.9 Å for Bi and 1.7 Å for Te", "hse06_gap_eV": 2.97, "r2scan_rvv10_gap_without_spin_orbit_coupling_eV": 2.15, "spin_orbit_coupling_included": true, "bare_ionisation_energy_eV": 7.58, "bare_electron_affinity_eV": 4.61}, "film": {"formula": "Ba3Nb2O8", "space_group": "R-3m", "lattice_lengths_A": [6.006, 6.006, 21.349], "face": "(0001)", "cells_in_the_ending": 1, "outer_planes_before_relaxing": "Ba, O₃ at 0.7 Å, Nb at 1.3 Å, O at 2.6 Å", "on_the_relaxed_bare_face": "each element's outermost atom lies at a depth of 0.0 Å for Ba, 0.4 Å for O and 1.2 Å for Nb", "note": "The lattice lengths are the unstrained crystal's, and the bare levels the strained film's.", "hse06_gap_eV": 6.19, "r2scan_rvv10_gap_without_spin_orbit_coupling_eV": 5.24, "spin_orbit_coupling_included": true, "bare_ionisation_energy_eV": 5.48, "bare_electron_affinity_eV": -0.71}, "fit": "3 cells of Ba₃Nb₂O₈(0001) on 2 of Bi₂TeO₆(110), with [1-100] along [1-12], in 93.2 Å² and 261 atoms; the film is strained by +3.3% and −3.8% in the plane and +0.4% along its normal", "values": {"valence_offset_eV": -0.09, "conduction_offset_eV": 3.14, "work_of_separation_J_per_m2": 0.87, "shortest_distance_across_A": 2.16, "interface_dipole_eV": -2.18, "alignment": "between types I and II, as the two valence edges are nearly level"}, "standard_errors": {}, "definitions": {"valence_offset_eV": "The film's valence edge less the substrate's.", "conduction_offset_eV": "The film's conduction edge less the substrate's.", "work_of_separation_J_per_m2": "The energy to part the interface into two relaxed slabs, with the film still strained.", "shortest_distance_across_A": "The shortest distance between an atom of the substrate and one of the film.", "interface_dipole_eV": "How far joining raises the film's levels against the substrate's, from where a common vacuum level puts them."}, "search": ["the learned potential PET-MAD, with D3's dispersion, relaxed 96 placings of 3 pairs of endings, and has a work of separation of 0.91 J/m² for this one", "Bi₂TeO₆ ends, before relaxing and in one cell of its face, in BiO, O at 0.6 Å, TeO₂ at 1.1 Å, O at 1.7 Å (the cut goes through a plane of BiO₂, and leaves it partly filled, with BiO)", "Ba₃Nb₂O₈ ends, before relaxing and in one cell of its face, in Ba, O₃ at 0.7 Å, Nb at 1.3 Å, O at 2.6 Å"], "other_endings": ["in the same DFT with Bi₂TeO₆ ending in O, Bi at 0.5 Å, O at 0.8 Å, TeO₂ at 1.4 Å (the cut goes through a plane of BiO₂, and leaves it partly filled, with O), which ranks 0.04 J/m² behind: valence offset −0.22 eV, conduction offset +3.01 eV, dipole −2.15 eV and work of separation 0.83 J/m², with a bare ionisation energy of 7.42 eV for Bi₂TeO₆ and O–Bi nearest across (its joined cell's furthest atom, of O, moved 1.57 Å; less sure, for a rearranged joined cell and a rearranged bare slab)", "in the same DFT with Bi₂TeO₆ ending in Bi, O at 0.5 Å, O at 1.1 Å, TeO₂ at 1.7 Å (the cut goes through a plane of BiO₂, and leaves it partly filled, with O), which ranks 0.26 J/m² behind: valence offset −0.60 eV, conduction offset +2.63 eV, dipole −1.73 eV and work of separation 0.68 J/m², with a bare ionisation energy of 6.61 eV for Bi₂TeO₆ and O–Bi nearest across (its joined cell's furthest atom, of O, moved 1.49 Å; less sure, for a rearranged joined cell and a rearranged bare slab)"], "bonding": "shortest distance across 2.16 Å (O–Bi, the film's atom first); contacts within 1.17 times their covalent radii and 0.7 Å of both atoms' shortest: O–Bi 2.1 per nm² at 2.16–2.18 Å, Ba–O 7.5 per nm² at 2.69–2.96 Å", "structure": {"cell_A": [[5.373, 8.67, 0.0], [-5.373, 8.67, 0.0], [0.0, 0.0, 56.0]], "symbols": "O Bi O O Te O O Bi O O Bi O O Te O O Bi O O Bi O O Te O O Bi O O Bi O O Te O O Bi O O Bi O O Te O O Bi O O Bi O O Te O O Bi O O Bi O O Te O O Bi O O Bi O O Te O O Bi O O Bi O O Te O O Bi O O Bi O O Te O O Bi O O Bi O O Te O O Bi O O Bi O O Te O O Bi O O Bi O O Te O O Bi O O Bi O O Te O O Bi O O Bi O O Te O O Bi O O Bi O O Te O O Bi O Ba O O O Nb O Ba O Nb O O O Ba Ba O O O Nb O Ba O Nb O O O Ba Ba O O O Nb O Ba O Nb O O O Ba Ba O O O Nb O Ba O Nb O O O Ba Ba O O O Nb O Ba O Nb O O O Ba Ba O O O Nb O Ba O Nb O O O Ba Ba O O O Nb O Ba O Nb O O O Ba Ba O O O Nb O Ba O Nb O O O Ba Ba O O O Nb O Ba O Nb O O O Ba", "substrate_atoms": 144, "positions_from_the_learned_potential_A": [[-3.3, 10.93, 6.96], [0.2, 5.5, 7.96], [2.38, 4.64, 8.31], [4.2, 7.06, 8.53], [-2.69, 11.44, 8.58], [1.41, 7.13, 8.44], [-2.27, 9.74, 9.29], [-0.01, 8.72, 9.29], [-0.92, 12.05, 9.2], [1.54, 2.81, 10.13], [2.73, 6.43, 10.05], [0.32, 5.34, 10.25], [4.08, 8.05, 11.02], [-0.01, 3.63, 11.01], [1.33, 8.02, 11.0], [-0.41, 10.58, 11.59], [-2.61, 9.64, 11.82], [-1.53, 13.1, 11.93], [1.14, 3.81, 12.53], [0.07, 7.27, 12.71], [2.29, 6.26, 13.01], [-1.34, 8.88, 13.56], [2.69, 4.53, 13.57], [-4.03, 8.84, 13.57], [-2.29, 11.46, 14.13], [-0.05, 10.5, 14.45], [-1.34, 14.03, 14.71], [1.34, 4.52, 14.98], [2.63, 8.05, 15.24], [0.39, 7.09, 15.56], [-1.34, 9.71, 16.11], [-0.0, 5.35, 16.12], [-4.03, 9.67, 16.12], [-0.39, 12.29, 16.68], [-2.63, 11.33, 17.0], [-1.34, 14.86, 17.26], [1.34, 5.35, 17.53], [0.05, 0.21, 17.79], [2.29, 7.92, 18.1], [-1.34, 10.54, 18.66], [2.69, 6.18, 18.67], [-4.03, 10.5, 18.67], [-2.29, 13.12, 19.23], [-0.05, 12.16, 19.54], [4.03, 7.02, 19.81], [1.34, 6.18, 20.08], [-2.74, 9.71, 20.34], [-4.98, 8.74, 20.65], [-1.34, 11.37, 21.21], [-0.0, 7.01, 21.22], [1.34, 2.66, 21.22], [-0.39, 13.95, 21.78], [-2.62, 12.97, 22.12], [4.21, 7.85, 22.61], [1.5, 6.93, 22.49], [0.07, 1.88, 22.9], [-3.15, 9.57, 23.09], [-1.35, 12.16, 23.87], [2.61, 7.83, 23.77], [1.38, 3.49, 23.82], [3.02, 6.14, 24.48], [-0.04, 13.76, 24.86], [-1.39, 8.98, 24.83], [1.0, 7.81, 24.89], [-2.74, 11.46, 25.53], [0.31, 1.7, 25.33], [-1.38, 13.07, 26.45], [5.28, 8.74, 26.15], [1.38, 4.31, 26.51], [-0.36, 15.64, 26.81], [2.67, 5.98, 27.08], [-1.52, 8.97, 27.51], [2.07, 10.93, 6.96], [0.2, 14.17, 7.96], [2.38, 13.31, 8.31], [-1.18, 7.06, 8.53], [2.68, 11.44, 8.58], [-3.96, 7.13, 8.44], [3.1, 9.74, 9.29], [-0.01, 0.05, 9.29], [-0.92, 3.38, 9.2], [1.54, 11.48, 10.13], [-2.65, 6.43, 10.05], [0.32, 14.01, 10.25], [-1.29, 8.05, 11.02], [-0.01, 12.3, 11.01], [-4.05, 8.02, 11.0], [-0.41, 1.91, 11.59], [2.76, 9.64, 11.82], [-1.53, 4.43, 11.93], [1.14, 12.48, 12.53], [0.07, 15.94, 12.71], [-3.08, 6.26, 13.01], [4.03, 8.88, 13.56], [-2.69, 4.53, 13.57], [1.34, 8.84, 13.57], [3.08, 11.46, 14.13], [-0.05, 1.83, 14.45], [-1.34, 5.36, 14.71], [1.34, 13.19, 14.98], [-2.74, 8.05, 15.24], [0.39, 15.76, 15.56], [4.03, 9.71, 16.11], [-0.0, 14.02, 16.12], [1.34, 9.67, 16.12], [-0.39, 3.62, 16.68], [2.74, 11.33, 17.0], [-1.34, 6.19, 17.26], [1.34, 14.02, 17.53], [0.05, 8.88, 17.79], [-3.08, 7.92, 18.1], [4.03, 10.54, 18.66], [-2.69, 6.18, 18.67], [1.34, 10.5, 18.67], [-2.29, 4.45, 19.23], [-0.05, 3.49, 19.54], [-1.34, 7.02, 19.81], [1.34, 14.85, 20.08], [2.63, 9.71, 20.34], [0.39, 8.74, 20.65], [-1.34, 2.7, 21.21], [0.0, 15.68, 21.22], [1.34, 11.33, 21.22], [-0.39, 5.28, 21.78], [-2.59, 4.29, 22.1], [-1.25, 7.88, 22.43], [-3.93, 6.92, 22.65], [0.07, 10.54, 22.84], [2.29, 9.57, 23.15], [-1.38, 3.55, 23.84], [-2.68, 7.88, 23.74], [1.3, 12.1, 23.88], [-2.14, 6.28, 24.55], [0.01, 5.06, 24.82], [3.59, 8.72, 25.28], [-3.96, 7.9, 25.27], [2.64, 11.48, 25.53], [0.91, 9.92, 26.6], [-1.31, 4.33, 26.5], [-0.23, 8.51, 26.27], [1.43, 13.07, 26.41], [-0.18, 6.72, 26.85], [-2.53, 5.96, 27.12], [-0.11, 0.84, 27.81], [1.66, 7.07, 49.04], [-0.67, 2.39, 48.61], [1.78, 4.47, 48.45], [-1.44, 5.3, 48.26], [-1.88, 12.81, 47.82], [1.53, 7.19, 46.6], [-0.04, 4.0, 46.38], [-1.8, 13.14, 45.99], [1.74, 12.82, 44.76], [0.84, 5.58, 44.13], [-1.86, 4.13, 44.17], [0.89, 2.76, 44.13], [-1.84, 12.82, 43.45], [-0.07, 4.15, 42.04], [-2.75, 11.4, 41.35], [-0.06, 12.84, 41.32], [2.58, 5.55, 41.36], [1.71, 12.82, 40.71], [-0.12, 4.15, 39.47], [-1.85, 12.82, 39.17], [-3.58, 9.92, 38.88], [-0.04, 4.15, 37.63], [-0.95, 14.25, 36.99], [1.73, 4.13, 37.03], [-0.9, 11.43, 36.99], [-3.63, 9.93, 36.31], [-1.86, 12.82, 34.9], [0.83, 5.62, 34.21], [-1.85, 4.17, 34.18], [0.79, 2.66, 34.22], [-0.08, 4.16, 33.52], [-2.26, 13.06, 32.19], [-3.38, 10.14, 32.02], [0.01, 4.09, 31.68], [-1.82, 12.93, 30.38], [-2.43, 11.32, 29.81], [-0.02, 12.96, 30.06], [2.62, 5.45, 29.23], [0.02, 3.51, 28.93], [1.66, 12.85, 49.04], [-0.67, 8.17, 48.61], [1.78, 10.25, 48.45], [-1.44, 11.08, 48.26], [3.5, 9.92, 47.82], [1.53, 12.97, 46.6], [-0.04, 9.78, 46.38], [3.57, 10.25, 45.99], [-3.63, 9.93, 44.76], [0.84, 11.36, 44.13], [-1.86, 9.91, 44.17], [0.89, 8.54, 44.13], [3.53, 9.93, 43.45], [-0.07, 9.93, 42.04], [2.62, 8.51, 41.35], [-0.06, 1.28, 41.32], [2.58, 11.33, 41.36], [-3.66, 9.93, 40.71], [-0.12, 9.93, 39.47], [3.52, 9.93, 39.17], [1.8, 7.03, 38.88], [-0.04, 9.93, 37.63], [-0.95, 2.69, 36.99], [1.73, 9.91, 37.03], [4.47, 8.54, 36.99], [1.74, 7.04, 36.31], [3.51, 9.93, 34.9], [0.83, 11.4, 34.21], [-1.85, 9.95, 34.18], [0.79, 8.44, 34.22], [-0.07, 9.95, 33.57], [2.83, 9.89, 32.45], [1.84, 6.98, 32.05], [-0.27, 10.18, 31.77], [3.48, 9.86, 30.71], [3.02, 8.26, 29.96], [-0.05, 1.28, 30.52], [2.72, 11.27, 29.8], [0.1, 10.26, 29.24], [-3.71, 9.96, 49.04], [-0.67, 13.95, 48.61], [-3.59, 7.36, 48.45], [3.93, 8.19, 48.26], [-1.88, 7.03, 47.82], [-3.84, 10.08, 46.6], [-0.04, 15.56, 46.38], [-1.8, 7.36, 45.99], [1.74, 7.04, 44.76], [-4.53, 8.47, 44.13], [3.52, 7.02, 44.17], [0.89, 14.32, 44.13], [-1.84, 7.04, 43.45], [-0.07, 15.71, 42.04], [-2.75, 5.62, 41.35], [-0.06, 7.06, 41.32], [-2.8, 8.44, 41.36], [1.71, 7.04, 40.71], [-0.12, 15.71, 39.47], [-1.85, 7.04, 39.17], [1.8, 12.81, 38.88], [-0.04, 15.71, 37.63], [-0.95, 8.47, 36.99], [-3.65, 7.02, 37.03], [-0.9, 5.65, 36.99], [1.74, 12.82, 36.31], [-1.86, 7.04, 34.9], [-4.54, 8.51, 34.21], [3.52, 7.06, 34.18], [0.79, 14.22, 34.22], [-0.09, 15.7, 33.59], [-1.8, 6.42, 32.29], [1.82, 12.8, 32.02], [-0.2, 15.5, 31.78], [-1.6, 6.94, 30.52], [-2.02, 5.53, 29.25], [0.06, 7.63, 30.23], [-2.86, 8.22, 30.27], [0.18, 16.06, 29.43]], "relaxed_positions_A": [[-3.3, 10.93, 6.96], [0.2, 5.5, 7.96], [2.38, 4.64, 8.31], [4.2, 7.06, 8.53], [-2.69, 11.44, 8.58], [1.41, 7.13, 8.44], [-2.27, 9.74, 9.29], [-0.01, 8.72, 9.29], [-0.92, 12.05, 9.2], [1.54, 2.81, 10.13], [2.73, 6.43, 10.05], [0.32, 5.34, 10.25], [4.08, 8.05, 11.02], [-0.01, 3.63, 11.01], [1.33, 8.02, 11.0], [-0.41, 10.58, 11.59], [-2.61, 9.64, 11.82], [-1.53, 13.1, 11.93], [1.14, 3.81, 12.53], [0.07, 7.27, 12.71], [2.29, 6.26, 13.01], [-1.34, 8.88, 13.56], [2.69, 4.53, 13.57], [-4.03, 8.84, 13.57], [-2.29, 11.46, 14.13], [-0.05, 10.5, 14.45], [-1.34, 14.03, 14.71], [1.34, 4.52, 14.98], [2.63, 8.05, 15.24], [0.39, 7.09, 15.56], [-1.34, 9.71, 16.11], [0.0, 5.35, 16.12], [-4.03, 9.67, 16.12], [-0.39, 12.29, 16.68], [-2.63, 11.33, 17.0], [-1.34, 14.86, 17.26], [1.34, 5.35, 17.53], [0.05, 0.21, 17.79], [2.29, 7.92, 18.1], [-1.34, 10.54, 18.66], [2.69, 6.18, 18.67], [-4.03, 10.5, 18.67], [-2.29, 13.12, 19.23], [-0.05, 12.16, 19.54], [4.03, 7.02, 19.81], [1.34, 6.18, 20.08], [-2.74, 9.71, 20.34], [-4.98, 8.74, 20.65], [-1.34, 11.37, 21.21], [0.0, 7.01, 21.22], [1.34, 2.66, 21.22], [-0.39, 13.95, 21.78], [-2.62, 12.96, 22.15], [4.21, 7.84, 22.59], [1.51, 6.94, 22.46], [0.07, 1.87, 22.91], [-3.13, 9.55, 23.04], [-1.36, 12.15, 23.87], [2.6, 7.83, 23.74], [1.38, 3.48, 23.82], [3.0, 6.14, 24.43], [-0.04, 13.78, 24.9], [-1.41, 8.96, 24.8], [0.98, 7.85, 24.83], [-2.74, 11.46, 25.54], [0.3, 1.68, 25.32], [-1.39, 13.08, 26.45], [5.28, 8.71, 26.11], [1.38, 4.32, 26.49], [-0.36, 15.62, 26.75], [2.65, 5.98, 27.11], [-1.51, 8.92, 27.48], [2.07, 10.93, 6.96], [0.2, 14.17, 7.96], [2.38, 13.31, 8.31], [-1.18, 7.06, 8.53], [2.68, 11.44, 8.58], [-3.96, 7.13, 8.44], [3.1, 9.74, 9.29], [-0.01, 0.05, 9.29], [-0.92, 3.38, 9.2], [1.54, 11.48, 10.13], [-2.65, 6.43, 10.05], [0.32, 14.01, 10.25], [-1.29, 8.05, 11.02], [-0.01, 12.3, 11.01], [-4.05, 8.02, 11.0], [-0.41, 1.91, 11.59], [2.76, 9.64, 11.82], [-1.53, 4.43, 11.93], [1.14, 12.48, 12.53], [0.07, 15.94, 12.71], [-3.08, 6.26, 13.01], [4.03, 8.88, 13.56], [-2.69, 4.53, 13.57], [1.34, 8.84, 13.57], [3.08, 11.46, 14.13], [-0.05, 1.83, 14.45], [-1.34, 5.36, 14.71], [1.34, 13.19, 14.98], [-2.74, 8.05, 15.24], [0.39, 15.76, 15.56], [4.03, 9.71, 16.11], [0.0, 14.02, 16.12], [1.34, 9.67, 16.12], [-0.39, 3.62, 16.68], [2.74, 11.33, 17.0], [-1.34, 6.19, 17.26], [1.34, 14.02, 17.53], [0.05, 8.88, 17.79], [-3.08, 7.92, 18.1], [4.03, 10.54, 18.66], [-2.69, 6.18, 18.67], [1.34, 10.5, 18.67], [-2.29, 4.45, 19.23], [-0.05, 3.49, 19.54], [-1.34, 7.02, 19.81], [1.34, 14.85, 20.08], [2.63, 9.71, 20.34], [0.39, 8.74, 20.65], [-1.34, 2.7, 21.21], [0.0, 15.68, 21.22], [1.34, 11.33, 21.22], [-0.39, 5.28, 21.78], [-2.59, 4.28, 22.14], [-1.25, 7.88, 22.41], [-3.93, 6.92, 22.61], [0.07, 10.55, 22.85], [2.31, 9.55, 23.1], [-1.38, 3.53, 23.84], [-2.68, 7.88, 23.71], [1.31, 12.09, 23.88], [-2.15, 6.27, 24.48], [0.01, 5.07, 24.82], [3.59, 8.7, 25.24], [-3.97, 7.89, 25.21], [2.64, 11.47, 25.55], [0.87, 9.93, 26.55], [-1.3, 4.33, 26.48], [-0.23, 8.5, 26.23], [1.44, 13.07, 26.4], [-0.16, 6.71, 26.79], [-2.5, 5.94, 27.15], [-0.13, 0.79, 27.77], [1.67, 7.04, 49.03], [-0.66, 2.36, 48.6], [1.79, 4.44, 48.44], [-1.44, 5.27, 48.25], [-1.87, 12.78, 47.81], [1.53, 7.16, 46.59], [-0.04, 3.97, 46.37], [-1.8, 13.11, 45.99], [1.75, 12.79, 44.76], [0.84, 5.55, 44.12], [-1.85, 4.1, 44.16], [0.89, 2.73, 44.12], [-1.84, 12.79, 43.44], [-0.07, 4.12, 42.03], [-2.75, 11.37, 41.34], [-0.05, 12.81, 41.31], [2.58, 5.52, 41.35], [1.71, 12.79, 40.71], [-0.12, 4.12, 39.46], [-1.85, 12.79, 39.16], [-3.57, 9.89, 38.87], [-0.04, 4.12, 37.62], [-0.95, 14.22, 36.98], [1.73, 4.1, 37.02], [-0.9, 11.4, 36.98], [-3.63, 9.9, 36.3], [-1.86, 12.79, 34.89], [0.83, 5.59, 34.2], [-1.84, 4.14, 34.17], [0.79, 2.63, 34.21], [-0.08, 4.13, 33.52], [-2.24, 13.02, 32.15], [-3.39, 10.11, 32.03], [0.04, 4.05, 31.67], [-1.83, 12.89, 30.35], [-2.44, 11.28, 29.78], [-0.03, 12.94, 30.01], [2.57, 5.39, 29.19], [0.05, 3.46, 28.97], [1.67, 12.82, 49.03], [-0.66, 8.14, 48.6], [1.79, 10.22, 48.44], [-1.44, 11.05, 48.25], [3.5, 9.89, 47.81], [1.53, 12.94, 46.59], [-0.04, 9.75, 46.37], [3.57, 10.22, 45.99], [-3.63, 9.9, 44.76], [0.84, 11.33, 44.12], [-1.85, 9.88, 44.16], [0.89, 8.51, 44.12], [3.54, 9.9, 43.44], [-0.07, 9.9, 42.03], [2.62, 8.48, 41.34], [-0.05, 1.25, 41.31], [2.58, 11.3, 41.35], [-3.66, 9.9, 40.71], [-0.12, 9.9, 39.46], [3.52, 9.9, 39.16], [1.8, 7.0, 38.87], [-0.04, 9.9, 37.62], [-0.95, 2.66, 36.98], [1.73, 9.88, 37.02], [4.47, 8.51, 36.98], [1.75, 7.01, 36.3], [3.51, 9.9, 34.89], [0.83, 11.37, 34.2], [-1.84, 9.92, 34.17], [0.79, 8.41, 34.21], [-0.07, 9.91, 33.57], [2.81, 9.85, 32.4], [1.84, 6.96, 32.07], [-0.27, 10.17, 31.77], [3.47, 9.81, 30.66], [3.01, 8.21, 29.9], [-0.07, 1.23, 30.49], [2.73, 11.23, 29.75], [0.1, 10.21, 29.25], [-3.7, 9.93, 49.03], [-0.66, 13.92, 48.6], [-3.59, 7.33, 48.44], [3.94, 8.16, 48.25], [-1.87, 7.0, 47.81], [-3.84, 10.05, 46.59], [-0.04, 15.53, 46.37], [-1.8, 7.33, 45.99], [1.75, 7.01, 44.76], [-4.53, 8.44, 44.12], [3.52, 6.99, 44.16], [0.89, 14.29, 44.12], [-1.84, 7.01, 43.44], [-0.07, 15.68, 42.03], [-2.75, 5.59, 41.34], [-0.05, 7.03, 41.31], [-2.79, 8.41, 41.35], [1.71, 7.01, 40.71], [-0.12, 15.68, 39.46], [-1.85, 7.01, 39.16], [1.8, 12.78, 38.87], [-0.04, 15.68, 37.62], [-0.95, 8.44, 36.98], [-3.64, 6.99, 37.02], [-0.9, 5.62, 36.98], [1.75, 12.79, 36.3], [-1.86, 7.01, 34.89], [-4.54, 8.48, 34.2], [3.53, 7.03, 34.17], [0.79, 14.19, 34.21], [-0.09, 15.67, 33.59], [-1.79, 6.37, 32.26], [1.79, 12.74, 32.05], [-0.19, 15.49, 31.78], [-1.58, 6.89, 30.5], [-1.98, 5.48, 29.21], [0.06, 7.6, 30.22], [-2.85, 8.17, 30.22], [0.19, 16.03, 29.42]], "largest_force_eV_per_A": 0.041}, "notes_on_the_results": {"warnings": ["Bi₂TeO₆'s bare levels, and so the dipole, are those of its partly filled plane, and may be far from a real surface's. So may the line-up, where the crystals hardly bond.", "The joined cell has rearranged, moving an atom of O in Bi₂TeO₆ by 1.3 Å, and another search could end elsewhere.", "Alone, the slab of Bi₂TeO₆ has rearranged, moving an atom of O by 1.3 Å. Its bare levels are that slab's, and the work is measured against it."]}, "run_times": ["structure search with the learned potential PET-MAD and D3 (261 atoms): 1,913 s on 16 vCPUs (AMD EPYC).", "r²SCAN+rVV10 potentials and edges of a bulk crystal in our DFT code, 2 runs (13 to 18 atoms): 6 to 8 s each on 16 vCPUs (AMD EPYC).", "HSE06 band edges of a bulk crystal in our DFT code, 2 runs (13 to 18 atoms): 11 to 26 s each on 16 vCPUs (AMD EPYC, Intel Xeon).", "r²SCAN+rVV10 relaxation of a slab in our DFT code, 7 runs (117 to 261 atoms): 155 to 2,065 s each on 16 vCPUs (Intel Xeon).", "r²SCAN+rVV10 single point of a slab in our DFT code, 7 runs (117 to 261 atoms): 78 to 431 s each on 16 vCPUs (Intel Xeon)."]}